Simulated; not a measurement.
{"material": "amorphous Si₂₀Se₅₂S₂₈", "family": "chalcogenide glasses", "design": {"Ge": 0, "As": 0, "Sb": 0, "Si": 20, "Ga": 0, "chalcogens": {"Se": 65, "S": 35}}, "nominal_atomic_percent": {"Si": 20, "Se": 52.0, "S": 28.0}, "method": "One small cell of this glass, which a learned potential quenched from the melt. r²SCAN-D3 in the DFT code relaxed the atoms without spin, in a cell whose volume the potential had set, and HSE06 was run on the result. A gap lies between a cell's highest filled and lowest empty levels at Γ. The gap without tail states leaves about four orbitals per hundred atoms out of each band. The formation energy is from the elements' crystals, with no correction. The quench is many orders of magnitude faster than any real melt's, and the glass has no hydrogen or pores, so a deposited film may be denser or lighter. This composition may crystallise or unmix when it is really melted. In tests r²SCAN-D3 lowered the potential's resting cells by 20 to 75 meV/atom, so the potential's structures are approximate.", "check_against_measurements": "None of these values has been checked against measurements.", "atoms_in_the_cell": {"S": 23, "Se": 42, "Si": 16}, "shows_crystalline_order": false, "formation_energy_ev_per_atom": -0.27, "r2scan_gap_ev": 1.652, "r2scan_gap_without_tail_states_ev": 2.103, "hse06_gap_ev": 2.336, "hse06_gap_without_tail_states_ev": 2.808, "relaxation": {"converged": true, "steps": 47, "energy_change_ev": -3.195, "largest_force_left_ev_per_angstrom": 0.057}, "structure_from_the_learned_potential": {"cubic_cell_side_angstrom": 13.739, "positions_angstrom": {"S": [[0.093, 1.62, 1.015], [5.257, 1.719, 9.833], [9.742, 4.867, 1.782], [7.389, 7.234, 0.676], [10.552, 9.257, 10.302], [7.851, 8.318, 8.781], [5.151, 7.71, 3.519], [11.991, 13.072, 7.544], [9.154, 6.364, 11.397], [6.761, 4.889, 9.036], [4.933, 13.086, 12.409], [2.036, 1.186, 11.224], [2.55, 10.105, 2.752], [0.368, 7.211, 6.758], [11.927, 13.044, 12.748], [1.439, 0.929, 7.53], [11.459, 5.554, 4.823], [11.462, 2.775, 12.86], [3.615, 3.557, 5.031], [8.139, 6.437, 4.109], [0.117, 7.738, 8.694], [0.742, 4.337, 12.256], [6.745, 12.722, 8.925]], "Se": [[6.21, 4.087, 2.028], [9.839, 3.141, 10.089], [13.044, 5.13, 1.503], [9.795, 12.66, 4.827], [0.158, 10.042, 12.932], [5.929, 0.996, 3.951], [10.727, 6.23, 8.1], [3.695, 2.606, 0.08], [2.073, 12.866, 0.505], [13.713, 9.16, 5.66], [5.256, 10.088, 11.036], [12.476, 3.547, 4.709], [8.793, 11.91, 8.713], [3.732, 7.48, 0.511], [3.773, 7.572, 8.859], [8.649, 1.941, 8.444], [8.313, 0.369, 11.837], [13.453, 0.624, 4.374], [4.512, 11.148, 2.988], [5.895, 10.428, 1.172], [3.782, 1.343, 4.9], [10.399, 12.4, 2.553], [8.904, 2.954, 4.791], [6.818, 3.949, 12.291], [12.507, 11.464, 0.487], [3.136, 9.676, 6.129], [10.267, 0.901, 1.854], [1.946, 12.517, 7.728], [11.504, 9.679, 6.357], [4.93, 9.125, 7.52], [1.543, 6.856, 3.689], [12.603, 6.094, 9.512], [3.481, 4.625, 10.571], [3.35, 12.022, 5.873], [12.255, 2.881, 6.963], [5.58, 4.196, 5.784], [6.575, 0.46, 13.396], [1.525, 4.977, 2.233], [4.811, 7.809, 10.956], [13.572, 11.972, 4.458], [7.447, 10.224, 11.912], [2.217, 11.108, 12.683]], "Si": [[5.571, 3.739, 10.406], [3.206, 8.045, 2.664], [8.573, 9.979, 9.93], [7.812, 5.723, 2.128], [9.653, 4.935, 3.918], [11.732, 11.873, 5.785], [6.73, 3.156, 4.087], [5.658, 8.167, 1.515], [13.214, 0.831, 6.64], [9.619, 7.465, 9.629], [3.229, 0.569, 12.902], [7.221, 0.86, 9.871], [8.191, 4.645, 10.604], [11.909, 1.031, 0.262], [2.473, 3.132, 11.976], [13.268, 3.43, 0.012]]}}, "structure_relaxed_by_dft": {"cubic_cell_side_angstrom": 13.739, "positions_angstrom": {"S": [[0.07, 1.985, 1.218], [5.386, 1.761, 10.095], [9.611, 4.434, 2.436], [8.128, 7.254, 1.394], [10.284, 9.514, 10.385], [7.834, 8.296, 8.615], [5.524, 8.173, 3.681], [12.357, 11.736, 6.653], [9.256, 6.577, 11.549], [6.871, 4.947, 9.398], [4.721, 12.977, 12.982], [2.097, 1.475, 11.432], [3.349, 10.57, 2.279], [0.588, 6.619, 6.846], [12.079, 0.665, 11.992], [0.624, 0.782, 7.538], [11.331, 4.396, 5.559], [11.452, 3.55, 13.383], [3.151, 3.915, 5.578], [8.289, 6.15, 4.87], [0.333, 6.44, 8.877], [1.007, 4.728, 12.756], [6.836, 13.053, 8.532]], "Se": [[5.989, 4.477, 2.565], [10.01, 3.251, 10.37], [13.084, 5.475, 2.115], [9.965, 11.436, 3.714], [0.29, 11.458, 11.321], [4.906, 1.393, 3.958], [10.619, 6.449, 8.101], [3.637, 2.559, 0.489], [1.536, 13.09, 0.58], [13.724, 8.678, 6.465], [4.959, 10.812, 10.064], [12.242, 2.843, 4.252], [8.772, 11.957, 8.466], [4.53, 7.619, 0.515], [3.662, 7.626, 8.643], [8.908, 1.988, 8.734], [8.18, 0.12, 11.915], [1.076, 13.086, 4.303], [5.295, 11.463, 2.796], [6.829, 10.567, 1.247], [3.178, 1.717, 5.581], [10.59, 12.109, 1.563], [8.233, 2.505, 5.136], [7.09, 3.937, 12.617], [11.966, 12.186, 12.1], [3.047, 10.342, 6.02], [10.26, 0.75, 1.522], [1.845, 12.874, 8.471], [11.654, 8.653, 5.19], [4.618, 8.877, 6.977], [1.802, 7.767, 3.416], [12.272, 5.18, 9.204], [3.729, 4.762, 10.986], [3.635, 12.384, 7.077], [11.452, 0.874, 5.292], [5.207, 4.286, 6.322], [6.477, 0.526, 13.469], [1.555, 5.456, 2.997], [3.38, 9.223, 10.457], [0.03, 11.142, 3.368], [6.879, 10.381, 11.423], [1.731, 11.062, 13.18]], "Si": [[5.752, 3.754, 10.779], [3.755, 8.447, 2.488], [8.326, 10.08, 9.705], [7.917, 5.676, 2.805], [9.452, 4.368, 4.566], [11.968, 10.852, 4.725], [6.166, 3.25, 4.496], [6.347, 8.365, 1.725], [13.314, 13.514, 5.972], [9.545, 7.619, 9.708], [3.075, 0.614, 13.156], [7.328, 0.876, 9.937], [8.355, 4.757, 10.912], [11.947, 1.532, 0.202], [2.583, 3.325, 12.358], [13.389, 3.94, 0.464]]}}, "run_times": ["a learned potential's quench at 0.5 K/ps in LAMMPS, 4 melts to a run, 4 runs (400 atoms): 5,448 to 5,831 s each on 4 vCPUs (AMD EPYC).", "a learned potential's quench of 6 small cells in LAMMPS (79 atoms): 218 s on 4 vCPUs (AMD EPYC).", "r²SCAN-D3 relaxation, 6 runs (79 to 81 atoms): 152 to 1,314 s each on 16 vCPUs (AMD EPYC, Intel Xeon).", "r²SCAN-D3 single point, 6 runs (79 to 81 atoms): 7 to 18 s each on 16 vCPUs (AMD EPYC, Intel Xeon).", "HSE06 single point, 6 runs (79 to 81 atoms): 20 to 51 s each on 16 vCPUs (AMD EPYC, Intel Xeon)."]}